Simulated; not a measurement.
{"series": "The Σ7 (321)[-111] symmetric tilt boundary in diamond crystals", "what_changes": "the crystal", "about": "These values are gathered from the members' own records, and the series may have further members that aren't given here. A pair of members is compared in the methods that have both. The methods disagree on it if two put it in opposite orders, each by more than any stated margin, and it's otherwise too close to tell if one is within that margin. Signs are counted likewise. A percentage is null where the mean size is within the margin. Agreement between methods doesn't show that they're right.", "quantities": [{"quantity": "the boundary's energy, in J/m²", "methods_and_checks": [{"for": ["C"], "about": "DFT at 0 K in the DFT code, on the lowest form that a search with potentials found, but for any that was set aside. r²SCAN relaxed it, and HSE06 and PBEsol are single points, scaled to their own bulk volumes. The parted faces keep the boundary's repeat, or a small multiple of it, with no larger reconstruction, and may keep part of the boundary. A larger repeat or a further search may find a weaker cut. Our energies of semiconductors' boundaries have no lab check, as we found no usable measurement in Si or Ge."}, {"for": ["Ge", "Si"], "about": "DFT at 0 K in the DFT code, on the lowest form that a search with potentials found, but for any that was set aside. r²SCAN relaxed it, and HSE06 and PBEsol are single points, scaled to their own bulk volumes. The parted faces keep the boundary's repeat, with no larger reconstruction, and may keep part of the boundary. A larger repeat or a further search may find a weaker cut. Our energies of semiconductors' boundaries have no lab check, as we found no usable measurement in Si or Ge."}], "members": [{"member": "C", "r²SCAN": 4.156, "HSE06": 4.235, "PBEsol": 3.986}, {"member": "Ge", "r²SCAN": 0.624, "HSE06": 0.613, "PBEsol": 0.535}, {"member": "Si", "r²SCAN": 0.728, "HSE06": 0.718, "PBEsol": 0.621}], "agreement": {"margin": 0.02, "all methods": {"on_each_member's_sign": {"agree": 3, "disagree": 0}, "on_each_pair's_order": {"agree": 3, "disagree": 0}}, "HSE06 against r²SCAN": {"on_each_member's_sign": {"agree": 3, "disagree": 0}, "on_each_pair's_order": {"agree": 3, "disagree": 0}, "mean_difference": 0.0193, "mean_absolute_difference_as_percent_of_the_mean_size": 1.8, "mean_absolute_difference_in_changes_between_members_as_percent_of_their_mean_size": 2.5}, "PBEsol against r²SCAN": {"on_each_member's_sign": {"agree": 3, "disagree": 0}, "on_each_pair's_order": {"agree": 3, "disagree": 0}, "mean_difference": -0.122, "mean_absolute_difference_as_percent_of_the_mean_size": 6.6, "mean_absolute_difference_in_changes_between_members_as_percent_of_their_mean_size": 2.3}}}, {"quantity": "the work of separation, in J/m²", "methods_and_checks": [{"for": ["C"], "about": "DFT at 0 K in the DFT code, on the lowest form that a search with potentials found, but for any that was set aside. r²SCAN relaxed it, and HSE06 and PBEsol are single points, scaled to their own bulk volumes. The parted faces keep the boundary's repeat, or a small multiple of it, with no larger reconstruction, and may keep part of the boundary. A larger repeat or a further search may find a weaker cut. Our energies of semiconductors' boundaries have no lab check, as we found no usable measurement in Si or Ge."}, {"for": ["Ge", "Si"], "about": "DFT at 0 K in the DFT code, on the lowest form that a search with potentials found, but for any that was set aside. r²SCAN relaxed it, and HSE06 and PBEsol are single points, scaled to their own bulk volumes. The parted faces keep the boundary's repeat, with no larger reconstruction, and may keep part of the boundary. A larger repeat or a further search may find a weaker cut. Our energies of semiconductors' boundaries have no lab check, as we found no usable measurement in Si or Ge."}], "members": [{"member": "C", "r²SCAN": 5.42, "HSE06": 6.19, "PBEsol": 6.08}, {"member": "Ge", "r²SCAN": 1.81, "HSE06": 1.78, "PBEsol": 1.68}, {"member": "Si", "r²SCAN": 2.62, "HSE06": 2.64, "PBEsol": 2.48}], "agreement": {"margin": 0.04, "all methods": {"on_each_member's_sign": {"agree": 3, "disagree": 0}, "on_each_pair's_order": {"agree": 3, "disagree": 0}}, "HSE06 against r²SCAN": {"on_each_member's_sign": {"agree": 3, "disagree": 0}, "on_each_pair's_order": {"agree": 3, "disagree": 0}, "mean_difference": 0.253, "mean_absolute_difference_as_percent_of_the_mean_size": 8.3, "mean_absolute_difference_in_changes_between_members_as_percent_of_their_mean_size": 22.2}, "PBEsol against r²SCAN": {"on_each_member's_sign": {"agree": 3, "disagree": 0}, "on_each_pair's_order": {"agree": 3, "disagree": 0}, "mean_difference": 0.13, "mean_absolute_difference_as_percent_of_the_mean_size": 9.4, "mean_absolute_difference_in_changes_between_members_as_percent_of_their_mean_size": 22.2}}}, {"quantity": "the excess volume, in Å³/Å²", "methods_and_checks": [{"for": ["C"], "about": "DFT at 0 K in the DFT code, on the lowest form that a search with potentials found, but for any that was set aside. r²SCAN relaxed it, and HSE06 and PBEsol are single points, scaled to their own bulk volumes. The parted faces keep the boundary's repeat, or a small multiple of it, with no larger reconstruction, and may keep part of the boundary. A larger repeat or a further search may find a weaker cut. Our energies of semiconductors' boundaries have no lab check, as we found no usable measurement in Si or Ge."}, {"for": ["Ge", "Si"], "about": "DFT at 0 K in the DFT code, on the lowest form that a search with potentials found, but for any that was set aside. r²SCAN relaxed it, and HSE06 and PBEsol are single points, scaled to their own bulk volumes. The parted faces keep the boundary's repeat, with no larger reconstruction, and may keep part of the boundary. A larger repeat or a further search may find a weaker cut. Our energies of semiconductors' boundaries have no lab check, as we found no usable measurement in Si or Ge."}], "members": [{"member": "C", "r²SCAN": 0.1}, {"member": "Ge", "r²SCAN": 0.08}, {"member": "Si", "r²SCAN": 0.06}]}]}